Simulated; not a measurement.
{"title": "Diffusion of P through CoSi, as an interstitial", "series": ["Light impurities in CoSi, between the sites", "P in silicides, between the sites"], "method": "Plane-wave PAW DFT in VASP 6.6.1, in a neutral periodic cell of the ideal crystal, of fixed size, with no spin–orbit coupling. The supercells have no spin, though PBEsol tested the guest's main structures for a moment. The learned potentials PET-OMat-S 1.0 and PET-MAD-S 1.6 proposed structures and shaped the optimiser's steps, and give none of the values. r²SCAN relaxed them with quicker settings: a coarse 2×2×2 k-mesh, a smearing of 0.2 eV, a cutoff of 400 eV, and softer PAW datasets, some with fewer semicore shells. Those also gave the guest's force constants, by central differences with the host held still. Its final energies are single points at 500 eV, with the recommended or harder datasets, on a 5×5×5 mesh in the coarse mesh's density (Harris's energy), extrapolated from a smearing of 0.1 eV to none. For those each structure was given any symmetry that it had within 0.1 Å, and stretched to those datasets' lattice, which was relaxed at 800 eV. r²SCAN+rVV10, PBEsol and RPBE gave single points at those structures on the coarse mesh, stretched to each one's own lattice (for r²SCAN+rVV10 only to first order, by the pressure), and take r²SCAN's correction for the mesh and its force constants. Each relaxed its own gases and elements.", "search": "Between them the potentials found 33 forms and tried 195 paths. r²SCAN's runs on those that could matter numbered 68 for single points, 7 for relaxations and 9 for searches for saddles. Each new saddle that converged was followed down to its ends. Twenty random cases were searched again, harder and from another seed but with the same potentials. They gave no path that was over 0.02 eV (1%) lower. The guest may push out a host atom that stays near, but the crystal has no other defect. In a real film, grain boundaries are often much faster than the lattice.", "definitions": "A migration barrier is the highest saddle of the lowest path found on which the guest can travel without end in those directions, over its lowest form. Directions are on the conventional cell's three axes. The diffusivity is a lone interstitial's, from harmonic transition-state theory for each hop found, summed over the crystal's network of them. It counts only the guest's own vibrations, and leaves out the host's, tunnelling, recrossing, expansion, melting and changes of phase. The theory fails where a barrier is under a few kT, and an error of 0.1 eV is 0.75 decades at 400 °C. The activation energy and D₀ are those of the tangent to ln D against 1/kT. The permeability is the interstitials' steady flux times a film's thickness, with 1 bar of each named gas on one side and no guest on the other. It assumes a dilute solution, surfaces in equilibrium with the gases, and that no compound of the guest forms, so under a reactive gas it's only a coefficient, to be scaled down to the guest's real activity. A relaxation volume is the defect's swelling of the crystal at a fixed shape: the rise in the cell's pressure times its volume, over the bulk modulus for an even scaling of the perfect crystal. A free crystal's can differ much where the crystal is anisotropic or its atoms shift under pressure, and a small one even in sign. The strain energy is roughly what the even swelling would release, and hasn't been taken off.", "known_errors": "We found no sound measurement for this sort of guest and host, so these values are unchecked. In tests, a still finer mesh moved barriers by up to 0.04 eV (3%) in eight cases, harder datasets at 600 eV by up to 0.01 eV (1%) in six, and a self-consistent density by as much in five. The fine mesh's own correction can be 0.2 eV (about 10%), so the path that the coarse one chose may not be quite the lowest. The cell's size wasn't tested. Relaxation volumes come from the coarse mesh, and were up to 12% off for five interstitials, and probably about 20% for copper's vacancy, though one doubtful test gave 50%. A hop that seemed to lie well under the highest had only one single point, which can miss its top.", "doubts": ["Some of these results are doubtful; see the notes after them."], "host": {"name": "CoSi", "structure": "FeSi type", "space_group": "P2_13 (198)", "r²SCAN lattice constants, Å": [4.384, 4.384, 4.384], "r²SCAN bulk modulus, under a uniform stretch with no relaxation, GPa": 252, "supercell": "128 sites, about 12 Å or more from their images", "formation energy, eV per atom": {"r²SCAN": -0.51, "r²SCAN+rVV10": -0.53, "PBEsol": -0.74, "RPBE": -0.56}, "r²SCAN mean Bader charges, e": {"Co": -0.54, "Si": 0.54}}, "traps": "In r²SCAN, the Co vacancy binds this guest by 3.38 eV. That vacancy isn't a plain one: with the guest a host atom takes another element's site. In r²SCAN, the Si vacancy binds this guest by 8.14 eV. With vacancies in equilibrium, r²SCAN has at most about 10^-40 of the guests as interstitials at 400 °C. So a measured diffusivity would be that much lower, unless the guest moves faster with vacancies, which wasn't calculated. Such traps lower the effective diffusivity, but not the steady permeation by interstitials.", "values": {"migration barrier in all three dimensions, eV": {"static": {"r²SCAN": 0.85, "r²SCAN+rVV10": 0.86, "PBEsol": 0.8, "RPBE": 0.68}, "with zero-point energies": {"r²SCAN": 0.84, "r²SCAN+rVV10": 0.85, "PBEsol": 0.79, "RPBE": 0.67}}, "agreement": "r²SCAN, r²SCAN+rVV10, PBEsol and RPBE put the lowest static barrier from 0.68 to 0.86 eV, a spread of 21% of r²SCAN's value.", "diffusivity": {"log₁₀ D, with D in m²/s": {"100 °C": {"r²SCAN": -18.3, "r²SCAN+rVV10": -18.5, "PBEsol": -17.6, "RPBE": -16.1}, "400 °C": {"r²SCAN": -13.3, "r²SCAN+rVV10": -13.3, "PBEsol": -12.8, "RPBE": -12.1}, "800 °C": {"r²SCAN": -11.0, "r²SCAN+rVV10": -11.0, "PBEsol": -10.6, "RPBE": -10.2}}, "activation energy at 400 °C, eV": {"r²SCAN": 0.83, "r²SCAN+rVV10": 0.84, "PBEsol": 0.79, "RPBE": 0.67}, "log₁₀ D₀ at 400 °C, with D₀ in m²/s": {"r²SCAN": -7.0, "r²SCAN+rVV10": -7.0, "PBEsol": -6.9, "RPBE": -7.1}}, "log₁₀ of the permeability, in atoms m⁻¹ s⁻¹": {"under P₂": {"100 °C": {"r²SCAN": -61.4, "r²SCAN+rVV10": -59.9, "PBEsol": -52.8, "RPBE": -54.7}, "400 °C": {"r²SCAN": -26.3, "r²SCAN+rVV10": -25.5, "PBEsol": -21.5, "RPBE": -22.7}, "800 °C": {"r²SCAN": -10.0, "r²SCAN+rVV10": -9.5, "PBEsol": -7.0, "RPBE": -7.7}}, "under PH₃ and H₂": {"100 °C": {"r²SCAN": -67.7, "r²SCAN+rVV10": -66.2, "PBEsol": -60.5, "RPBE": -58.9}, "400 °C": {"r²SCAN": -27.4, "r²SCAN+rVV10": -26.6, "PBEsol": -23.3, "RPBE": -22.6}, "800 °C": {"r²SCAN": -8.6, "r²SCAN+rVV10": -8.1, "PBEsol": -6.0, "RPBE": -5.6}}}}, "the lowest form, in r²SCAN": {"form": "The guest is on a site of Si, 0.54 Å from its centre. An atom of Si (3.1 Å from the guest) stands on a site of Co. An atom of Co (2.0 Å from the guest) lies off the sites, or shares one.", "guest's nearest atoms' distances, Å": {"Co": [1.96, 2.08, 2.14, 2.31, 2.4, 2.46], "Si": [2.41, 2.44]}, "guest's Bader charge, e": -0.35, "guest's Bader volume, Å³": 11.6, "quanta of the guest's vibrations, meV": [34, 43, 70], "relaxation volume, Å³": 19.8, "strain energy of the fixed cell, eV": 0.23, "atoms around the guest (x y z from it, Å)": "Co -0.07 -1.61 1.11; Co -1.11 1.75 0.12; Co -0.19 0.44 -2.09; Co 2.06 -0.40 0.96; Co 1.09 -1.79 -1.17; Si 1.20 1.81 1.05; Si 2.05 0.40 -1.27; Co -0.23 0.47 2.40; Co -2.40 -0.52 1.04; Si -2.44 0.36 -1.20; Si -1.02 -1.78 -2.18; Co 1.10 2.61 -1.16; Si -1.24 -2.86 0.01; Si 1.54 -2.84 1.11; Si -1.06 2.59 -2.05; Si -1.24 -1.71 2.76"}, "path": {"about": "These hops can be repeated without end, with any steps between forms that differ by under 0.35 Å, which are taken to have no barrier and aren't listed. Energies here are r²SCAN's with the quicker settings, which can be 0.1 eV or more off, over form A, which is the lowest. A form with no energy wasn't fully relaxed in DFT, and its shape may be a learned potential's. A is in none of these hops, so the barrier includes their forms' height over it, and reaching them from A may cost more.", "forms": {"A": {"energy, eV": 0.0, "form": "The guest is on a site of Si, 0.54 Å from its centre. An atom of Si (3.1 Å from the guest) stands on a site of Co. An atom of Co (2.0 Å from the guest) lies off the sites, or shares one.", "guest's nearest atoms' distances, Å": {"Co": [1.96, 2.08, 2.14, 2.31, 2.4, 2.46], "Si": [2.41, 2.44]}}, "B": {"energy, eV": 0.52, "form": "The guest lies 0.94 Å from the nearest site, which is one of Si. Site with no atom of its own within 0.7 Å: Si (0.9 Å from the guest). An atom of Si (2.0 Å from the guest) lies off the sites, or shares one.", "guest's nearest atoms' distances, Å": {"Si": [2.03, 2.2, 2.24], "Co": [2.07, 2.2, 2.27, 2.28, 2.4]}}, "C": {"energy, eV": 0.71, "form": "The guest lies 1.26 Å from the nearest site, which is one of Si. Site with no atom of its own within 0.7 Å: Si (1.3 Å from the guest). An atom of Si (2.0 Å from the guest) lies off the sites, or shares one.", "guest's nearest atoms' distances, Å": {"Co": [2.04, 2.08, 2.27, 2.28, 2.45], "Si": [2.04, 2.16, 2.26]}}, "D": {"energy, eV": 0.74, "form": "The guest lies 1.29 Å from the nearest site, which is one of Si. Site with no atom of its own within 0.7 Å: Si (1.3 Å from the guest). An atom of Si (2.0 Å from the guest) lies off the sites, or shares one.", "guest's nearest atoms' distances, Å": {"Co": [1.95, 1.96, 2.23], "Si": [2.04, 2.41, 2.43, 2.44]}}}, "hops": [{"from": "B", "to": "C", "in which": "the guest moves 0.95 Å and an atom of Si moves 0.85 Å", "top, eV": 0.75}, {"from": "C", "to": "D", "in which": "the guest moves 0.61 Å", "top, eV": 0.79}, {"from": "D", "to": "B", "top, eV": null, "note": "No saddle was shown to join these forms. The path is a learned potential's or a straight one, which DFT checked only by single points."}]}, "notes_on_the_results": {"doubts": ["The hop that limits travel in all three dimensions has no final energy, so that barrier is rougher.", "The barrier rests on a hop that DFT checked only by single points, as no descent from a saddle confirmed it. Without that hop the quicker settings give 1.11 eV, in place of 0.88."]}, "run_times": ["a perfect crystal, relaxed in r²SCAN in VASP, 4 runs (2 to 8 atoms): 74 to 259 s each on 32 vCPUs (AMD EPYC, Intel Xeon).", "a perfect crystal, relaxed in PBEsol in VASP, 3 runs (2 to 8 atoms): 35 to 140 s each on 32 vCPUs (AMD EPYC, Intel Xeon).", "a perfect crystal, relaxed in RPBE in VASP, 3 runs (2 to 8 atoms): 33 to 172 s each on 32 vCPUs (AMD EPYC, Intel Xeon).", "a perfect crystal, relaxed in r²SCAN+rVV10 in VASP, 3 runs (2 to 8 atoms): 77 to 322 s each on 32 vCPUs (AMD EPYC, Intel Xeon).", "a reference gas, relaxed in r²SCAN in VASP, with its vibrations, 3 runs (2 to 4 atoms): 186 to 377 s each on 16 vCPUs (AMD EPYC).", "a reference gas, relaxed in PBEsol in VASP, with its vibrations, 3 runs (2 to 4 atoms): 65 to 195 s each on 16 vCPUs (AMD EPYC, Intel Xeon).", "a reference gas, relaxed in RPBE in VASP, with its vibrations, 3 runs (2 to 4 atoms): 90 to 153 s each on 16 vCPUs (AMD EPYC).", "a reference gas, relaxed in r²SCAN+rVV10 in VASP, with its vibrations, 3 runs (2 to 4 atoms): 446 to 859 s each on 16 vCPUs (AMD EPYC).", "single points in r²SCAN and r²SCAN+rVV10 in VASP, with Bader charges by critic2, and r²SCAN's levels on the fine mesh, 8 runs (128 to 129 atoms): 3,190 to 12,207 s each on 32 vCPUs (AMD EPYC).", "a PBEsol single point in VASP, on the coarse mesh, 8 runs (128 to 129 atoms): 747 to 1,456 s each on 16 vCPUs (AMD EPYC, Intel Xeon).", "a RPBE single point in VASP, on the coarse mesh, 8 runs (128 to 129 atoms): 925 to 1,995 s each on 16 vCPUs (AMD EPYC, Intel Xeon).", "a search for forms and paths with the learned potential PET-OMat-S 1.0, which only proposes structures (129 atoms): 1,465 s on 8 vCPUs (AMD EPYC).", "a search for forms and paths with the learned potential PET-MAD-S 1.6, which only proposes structures (129 atoms): 2,281 s on 8 vCPUs (Intel Xeon).", "the choice of the next runs, with any further paths from the learned potential PET-OMat-S 1.0, 16 runs: 2 to 239 s each on 4 vCPUs (AMD EPYC, Intel Xeon).", "a r²SCAN single point in VASP, to screen a proposed structure, 68 runs (129 atoms): 797 to 2,654 s each on 16 vCPUs (AMD EPYC, Intel Xeon).", "a r²SCAN relaxation in VASP, with the guest's force constants, 7 runs (129 atoms): 2,137 to 10,506 s each on 32 vCPUs (AMD EPYC, Intel Xeon).", "a r²SCAN search for a saddle in VASP, with the guest's force constants and a descent to its ends, 9 runs (129 atoms): 4,361 to 14,452 s each on 32 vCPUs (AMD EPYC, Intel Xeon).", "PBEsol single points in VASP, with and without spin, 2 runs (129 atoms): 2,462 to 2,712 s each on 16 vCPUs (AMD EPYC, Intel Xeon)."]}